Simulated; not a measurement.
{"property": "local vibrational modes of a defect", "host": "rock-salt MgO", "formula": "MgO", "defect": "B on a site of Mg paired with Na on a site of Mg", "symbol": "B_Mg–Na_Mg", "charge": "-1", "space_group_of_the_host": "Fm-3m", "series": ["Local modes of B on a site of Mg paired with another defect, in rock-salt MgO", "Local modes of B_Mg–Na_Mg in rock-salt MgO, by charge", "Local modes of B_Mg–Na_Mg(-1) across hosts"], "method": "Every value is calculated by DFT, and not measured, in the plane-wave PAW program VASP 6.6.1, and is in the meta-GGA r²SCAN unless it's under another method's name. The cell has 78 sites, on the lattice of r²SCAN in our DFT code, with one mean-value k-point, a cutoff of 500 eV and the PAW files B_GW, Mg, Na_pv and O_GW_new. Its charge has a uniform background, and its forces no correction for that. Each run began with a rough one in PBEsol, from neutral atoms, whose mismatch in charge can set off a BRMIX warning there. The form and spin that it starts from were the lowest at this charge in HSE06, in a search of many sites, shapes and spins in our DFT code, on an earlier build, in which this charge is stable for some Fermi levels. That leaves out states whose carrier spreads into the host's bands. Such a search misses a lower form in about 4% of cases. r²SCAN relaxed that start, and moved each light atom (B#1 and Na#2) by ±0.02 Å along three axes. The other force constants began as the perfect supercell's in r²SCAN, with guessed springs for new bonds. Those that a local mode needs were then calculated, by further moves along it, until at least 95% of it lay along calculated moves. That analysis is by our own code. To compare methods, the screened hybrid HSE06 and the GGAs PBEsol and RPBE were each set to relax the defect in that cell, and to move it there along the highest of those modes, up to three (only the highest of a degenerate set), allowing for a small change in their shape. All keep that one lattice. Each method's own would change its values. There is no dispersion term, spin–orbit coupling, temperature or zero-point expansion of the lattice.", "lab_check": "For modes of heavier atoms, r²SCAN passed a check against 45 measured lines in semiconductors, with none in an oxide. It found no mode for one. Its harmonic values of the rest were 2.0% off on average and 9% at worst, and its changes between defects in one host were 8% off, with the right sign in 269 of the 270 that were over 3%. HSE06 was about 2% off, and PBEsol and RPBE 3 to 4% too low. Over both H and heavier atoms, 45 isotope shifts were 4.6% off. Most of the measured lines were read in abstracts, reviews and tables, and no mode in a gap of the host's bands was among them.", "known_error": "In 95 defects in oxides, nitrides and other crystals with wide gaps, a cell of about twice this size changed local modes by 0.5% on average and 2.6% at most, but for one that relaxed otherwise. A 2×2×2 k-mesh changed those of about 120 defects by 0.2% on average and 3% at most. Harder PAW files at 950 eV changed 115 defects' modes by 0.5% on average and 7% at most. Moving every atom changed three defects' by at most 0.2%. A mode near a band's edge can count as local in one cell and not in another, and one can be missed if it's weakly localised, above all in a gap, or if it lies mostly on a displaced neighbour. Under 1,000 cm⁻¹ HSE06's values, which come from its forces, are now and then rough. ", "definitions": "A local mode here lies outside the perfect crystal's phonon bands (over 1% above their top, or in a gap and 2.5% clear of them), and has at least 30% of its kinetic energy on the light atoms and their neighbours. The defect's other atoms may have modes of their own, which are given apart, and only where they were calculated and lie over 2% above the bands. The point group is that of the atoms within about 3 Å of the defect, to 0.05 Å. Modes that it makes degenerate are given as one, at their mean, since the cell's shape and its k-points can split them, and can lower the point group too. Wavenumbers are harmonic unless they're called anharmonic, and are for each element's commonest isotope. Whether a mode shows in infrared absorption or Raman scattering isn't calculated. A light atom's force constants and own wavenumbers are with every other atom held, along its three principal axes, and aren't lines of a spectrum. Its quartiles are those of the wavenumbers among which its kinetic energy along that axis is shared once all atoms move. Inside the host's bands these are rough, since they rest mostly on the perfect crystal's force constants, and are no sharp lines. A small v is a vacancy.", "notes": ["In the search this charge was stable over less than 0.15 eV of Fermi levels in HSE06, so it may not occur in equilibrium.", "PBEsol has no value for a mode that may mix strongly with others in that method, or that it found unstable."], "structure_in_r²SCAN": {"shape": "One B lies 0.66 Å from a 6-fold site of Mg, with 3 O at 1.53 to 1.60 Å, 2 Mg at 2.54 Å and 1 Na at 2.55 Å. One Na lies on a 6-fold site of Mg, with 6 O at 2.15 to 2.24 Å and 1 B at 2.55 Å. Those two atoms are 2.55 Å apart.", "point_group": "Cs", "atoms_Å": {"B#1": "0.000 0.000 0.000", "Na#2": "1.774 1.785 0.386", "O#3": "1.453 -0.374 0.282", "O#4": "-0.378 1.452 0.282", "O#5": "-0.292 -0.289 -1.544", "O#6": "3.921 1.715 0.398", "O#7": "1.725 3.948 0.401", "O#8": "1.721 1.724 2.608", "O#9": "1.737 1.741 -1.849", "Mg#10": "1.780 -0.345 -1.779", "Mg#11": "-0.344 1.780 -1.780"}, "largest_force_left_eV/Å": 0.008}, "electrons_in_r²SCAN": {"net_spin_μB": 1, "moments_in_the_atoms'_spheres_μB": {"B#1": 0.43}, "least_gap_within_one_spin_at_the_k_point_eV": 2.04, "energies_of_other_net_spins_above_it_unrelaxed_eV": {"3 μB": 6.4}}, "top_of_the_host's_phonon_bands_in_r²SCAN": "703 cm⁻¹, from the force constants of a perfect cell of 160 sites. Those lack the long-range field of the longest longitudinal optical waves, which may lie higher, or in a gap. Without that field a gap among the optical bands can also close, and a mode in it then isn't listed.", "local_modes": [{"r²SCAN_wavenumber_cm⁻¹": 793, "degeneracy": 1, "lies": "13% above the host's phonon bands", "shares_of_its_kinetic_energy": {"B#1": 0.62, "O#3": 0.08, "O#4": 0.07, "O#5": 0.04}, "moves_for_a_longest_of_1": {"B#1": "-0.72 0.69 0.01", "Na#2": "-0.04 0.04 0.00", "O#3": "0.26 -0.13 -0.01", "O#4": "0.14 -0.25 0.01", "O#5": "0.14 -0.14 0.00", "O#6": "-0.04 -0.05 0.00", "O#7": "0.05 0.02 0.00", "O#8": "0.04 -0.04 0.00", "O#9": "0.04 -0.04 0.00", "Mg#10": "0.00 0.02 -0.09", "Mg#11": "-0.02 0.00 0.09"}, "changes_of_bonds_with_those_moves": {"B#1–O#3": 1.13, "B#1–O#4": -1.1, "B#1–Mg#10": 0.67, "B#1–Mg#11": -0.64, "Na#2–O#4": -0.13, "Na#2–O#3": 0.12}, "direction_of_B#1's_move": "1° from a ⟨110⟩ direction", "isotopes_in_r²SCAN": [{"change": "¹⁰B in place of ¹¹B at B#1", "wavenumber_cm⁻¹": 818, "shift_cm⁻¹": 24.8}], "by_method_cm⁻¹": {"r²SCAN": 793, "HSE06": 829, "PBEsol": 833, "RPBE": 796}, "methods'_range_as_%_of_their_mean": 4.9}, {"r²SCAN_wavenumber_cm⁻¹": 772, "degeneracy": 1, "lies": "10% above the host's phonon bands", "shares_of_its_kinetic_energy": {"B#1": 0.64, "O#4": 0.11, "O#3": 0.11, "O#5": 0.02}, "moves_for_a_longest_of_1": {"B#1": "-0.68 -0.72 0.09", "O#3": "0.31 0.14 0.02", "O#4": "0.13 0.32 0.02", "O#5": "0.09 0.10 -0.08", "O#6": "-0.08 -0.01 0.00", "O#7": "-0.01 -0.05 0.00", "O#8": "-0.01 -0.01 -0.06", "O#9": "-0.01 -0.01 0.08", "Mg#10": "-0.02 -0.03 -0.05", "Mg#11": "-0.03 -0.02 -0.06"}, "changes_of_bonds_with_those_moves": {"B#1–O#3": 0.72, "B#1–O#4": 0.78, "B#1–O#5": -0.12, "B#1–Mg#10": 0.47, "B#1–Mg#11": 0.51, "B#1–Na#2": 1.01, "Na#2–O#6": -0.1, "Na#2–O#4": -0.15, "Na#2–O#3": -0.16}, "direction_of_B#1's_move": "6° from a ⟨110⟩ direction", "isotopes_in_r²SCAN": [{"change": "¹⁰B in place of ¹¹B at B#1", "wavenumber_cm⁻¹": 797, "shift_cm⁻¹": 25.0}], "by_method_cm⁻¹": {"r²SCAN": 772, "HSE06": 788, "RPBE": 742}, "methods'_range_as_%_of_their_mean": 6.0}, {"r²SCAN_wavenumber_cm⁻¹": 718, "degeneracy": 1, "lies": "2% above the host's phonon bands, but so near them that the longest longitudinal optical waves, which the cell lacks, may reach it", "shares_of_its_kinetic_energy": {"B#1": 0.46, "O#4": 0.07, "O#3": 0.07, "O#5": 0.05, "Mg#10": 0.03, "Mg#11": 0.03}, "moves_for_a_longest_of_1": {"B#1": "-0.05 -0.05 1.00", "O#3": "-0.07 -0.01 -0.31", "O#4": "0.00 -0.07 -0.31", "O#5": "0.10 0.10 -0.23", "O#7": "0.03 0.04 0.03", "O#8": "0.07 0.08 0.04", "O#9": "-0.12 -0.11 -0.03", "Mg#10": "0.15 -0.02 0.04", "Mg#11": "-0.01 0.15 0.04"}, "changes_of_bonds_with_those_moves": {"B#1–O#3": -0.28, "B#1–O#4": -0.27, "B#1–O#5": 1.13, "B#1–Mg#10": 0.81, "B#1–Mg#11": 0.81}, "direction_of_B#1's_move": "4° from a ⟨100⟩ direction", "isotopes_in_r²SCAN": [{"change": "¹⁰B in place of ¹¹B at B#1", "wavenumber_cm⁻¹": 736, "shift_cm⁻¹": 17.1}], "by_method_cm⁻¹": {"r²SCAN": 718, "HSE06": 741, "PBEsol": 762, "RPBE": 701}, "methods'_range_as_%_of_their_mean": 8.3}], "light_atoms_in_r²SCAN": [{"atom": "B#1", "neighbours_Å": {"O#3": 1.526, "O#4": 1.527, "O#5": 1.598, "Mg#10": 2.54, "Mg#11": 2.541, "Na#2": 2.546}, "principal_axes": [{"axis": "0.69 -0.72 0.00", "force_constant_eV/Å²": 19.0, "own_wavenumber_cm⁻¹": 685, "quartiles_cm⁻¹": [550, 790, 790]}, {"axis": "0.69 0.66 -0.30", "force_constant_eV/Å²": 18.6, "own_wavenumber_cm⁻¹": 677, "quartiles_cm⁻¹": [550, 770, 770]}, {"axis": "-0.22 -0.21 -0.95", "force_constant_eV/Å²": 13.9, "own_wavenumber_cm⁻¹": 586, "quartiles_cm⁻¹": [420, 620, 720]}]}, {"atom": "Na#2", "neighbours_Å": {"O#6": 2.149, "O#7": 2.164, "O#4": 2.179, "O#3": 2.186, "O#8": 2.223, "O#9": 2.236, "B#1": 2.546}, "principal_axes": [{"axis": "-0.78 -0.61 -0.11", "force_constant_eV/Å²": 12.9, "own_wavenumber_cm⁻¹": 391, "quartiles_cm⁻¹": [260, 380, 460]}, {"axis": "-0.62 0.79 0.02", "force_constant_eV/Å²": 10.6, "own_wavenumber_cm⁻¹": 355, "quartiles_cm⁻¹": [260, 330, 410]}, {"axis": "-0.07 -0.08 0.99", "force_constant_eV/Å²": 8.62, "own_wavenumber_cm⁻¹": 319, "quartiles_cm⁻¹": [260, 280, 360]}]}], "bonds_by_method_Å": {"mean from B#1 to O#3 and O#4": {"r²SCAN": 1.527, "HSE06": 1.516, "PBEsol": 1.509, "RPBE": 1.528}, "mean from Na#2 to O#6, O#7, O#4, O#3 and O#8": {"r²SCAN": 2.18, "HSE06": 2.182, "PBEsol": 2.185, "RPBE": 2.182}}, "host_crystal": {"primitive_cell_Å": ["2.1019 -2.1019 0.0000", "-2.1019 0.0000 -2.1019", "2.1019 2.1019 0.0000"], "supercell_matrices": {"78 sites": [[-1, 3, 1], [1, 3, 4], [4, 3, 2]]}}, "run_times": ["r²SCAN relaxation, force constants and local modes, in VASP, in the small cell (78 atoms): 3,422 s on 16 vCPUs (AMD EPYC).", "HSE06 relaxation and displacements, in VASP, in the small cell (78 atoms): 1,888 s on 32 vCPUs (AMD EPYC).", "PBEsol relaxation and displacements, in VASP, in the small cell (78 atoms): 695 s on 16 vCPUs (AMD EPYC).", "RPBE relaxation and displacements, in VASP, in the small cell (78 atoms): 1,287 s on 16 vCPUs (AMD EPYC).", "r²SCAN single point at another spin, in VASP, in the small cell (78 atoms): 148 s on 16 vCPUs (Intel Xeon)."]}